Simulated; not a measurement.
{"series": "Thermal ALD from MoF5 and SiH2Cl2", "what_changes": "the film or its face", "about": "These values are gathered from the members' own records, and the series may have further members that aren't given here. A pair of members is compared in the methods that have both. The methods disagree on it if two put it in opposite orders, each by more than any stated margin, and it's otherwise too close to tell if one is within that margin. Signs are counted likewise. A percentage is null where the mean size is within the margin. Agreement between methods doesn't show that they're right.", "quantities": [{"quantity": "the width of the film's window of self-limited growth up to 400 °C, in K (25 for each temperature in it)", "methods_and_checks": ["Our own mean-field simulations of thermal ALD on one face of the film, every 25 °C from 50 to 650 °C, with rate constants from plane-wave DFT: rev-vdW-DF2's structures and vibrations, and each functional's single points. Doses are 10 Pa of the precursor for 2 s and 100 Pa of each co-reactant for 10 s. optB88-vdW is close kin to rev-vdW-DF2, and RPBE has no dispersion, which can give a molecule a false barrier to landing. The model has only the film's own surface and buries free carbon only where a quantity says so, so it can miss the decomposition that ends a real window. It assumes that by-products never return, so that an uphill cycle can run, that a dose of Si or B limits itself, and that just one layer of a compound film can react in a cycle, and mixes freely. It also assumes that H and a co-reactant's own species don't crowd the precursor's, though in DFT's layers they do. Many windows rest on that, so a note gives rev-vdW-DF2's value with shared crowding where it differs. Each cycle has its own list of steps, whose choice can change a carbon-bearing precursor's growth hundreds of times, and decide whether there is any. A full layer can jam, since a step's products need their whole size in it, which can give a false lack of growth. Growth can be very sensitive to those sizes: making one residue 7% smaller cut one cycle's a hundredfold, and giving fragments that differ only in H their own sizes, in place of one, moved some onsets by over 200 K, in several functionals alike. Growth counts as the film's where it's near its composition, the precursor doesn't go on depositing with its residues, and no one foreign solid stays favoured, with over one atom a nm² of its foreign elements on the face, through all the doses (in unlimited growth, the precursor's) of the last cycle, or of most of the last ones where they swing. One usually is after some dose, so a real film may be impure. Growth doesn't count as self-limited where a longer dose of the precursor, or of a co-reactant with Al or Zn, was found to raise the deposit steeply, to several layers. All four functionals put every checked deposition from a halide, a carbonyl or RuO4 too far uphill, by about half of its enthalpy's mean size, so a lack of growth, or etching, may be false even where they agree. This model missed our pass mark against published processes (70% of each outcome right, and temperatures within 50 K, better than guessing their median and 75% in order). So did an earlier version, whose cases guided its changes. It ran at its own doses, on flat faces, and is fitted to no case, but wasn't built blind to any. Growth counted, self-limited or not, at any temperature that the paper tried, unless one foreign solid stayed favoured. The figures are rev-vdW-DF2's. Its new cases are too few for a pass. Of 6 processes that grew the metal, it grew it in 3, but all of those are just old cases with one more dose. In 6 that grew an oxide or a nitride, it grew no metal, but nothing else either. For 7 precursors, its temperatures of decomposition were a mean 219 K from the published ones (42% of the absolute temperature; +162 K with its sign), or 120 K (23%; +40 K) if their carbon can become graphite, against 85 K for guessing their median. Many of the published ones are only upper bounds, and one is disputed. On the old cases, which are no test of the changes, it grew the metal in 19 of the 24 that did (RPBE in 4, and rev-vdW-DF2 in 2 if every adsorbate crowds every other), and wrongly in 3 of the 11 that didn't. It was off by 78 K (16%; +58 K) in 18 lowest reported temperatures of growth, against 47 K for guessing, and by 267 K (50%; +255 K) in 8 of decomposition, or 126 K (24%; +37 K) with graphite, against 86 K. Temperatures outside 50 to 650 °C count as those ends, and without graphite 9 of the 15 precursors didn't decompose below 650 °C. Most of the processes that grew the metal burn the ligands of Ru, Rh or Ir, and none confirms the model's growth from a chloride, or of a silicide or an aluminide. The model also missed our pass mark on published processes for Co, Cu, Ni, Pt, W and four nitrides, with no silicide or aluminide among them. They were listed beforehand, but the model was then changed after runs on closely related cycles, and a few weren't calculated. In rev-vdW-DF2 it grew the metal in 13 of 15 that did (7 if every adsorbate crowds every other, and 4 in RPBE), though two of those were only a Cu precursor's own decomposition. The count stayed at 13 until more of nitrogen's steps were added, which made it 14, but that came after these results had been seen, so the gain is no test. It grew the metal in just 2 of 12 more that had been set aside as poorer tests. It grew a conducting nitride in 2 of 10 that did, and only from 450 °C. Of 28 that gave an oxide, another nitride or nothing, it wrongly grew the conductor in 11 (4 with that crowding), and nothing in 14. With O₂ or O₃ as the only co-reactant, all 12 processes of Co, Cu, Ni and W really gave oxides, but it gave the metal in 7. It was off by a mean 122 K (23% of the absolute temperature; +89 K with its sign) in 11 lowest reported temperatures of growth, most of all on the nitrides, against 79 K for guessing their median. In 11 temperatures of decomposition, many only bounds and none on Cu or Ni, it was off by 264 K (51%; +264 K), or 135 K (26%; +84 K) with graphite, against 66 K. Those figures count as 650 °C the 2 that didn't grow below that, and the 7 that didn't decompose (1 with graphite)."], "members": [{"member": "Mo₃Si(110)", "note": "MoF4 leaves as fast as its vapour pressure in the model allows at 100 and 150 °C in rev-vdW-DF2; 200 to 250 °C in r²SCAN+rVV10; 150 to 200 °C in optB88-vdW. That rate is an upper bound, and the pressure can be several powers of ten off, so any etching, onset or end of growth there is unsure. In rev-vdW-DF2 at 175 to 400 °C a dose converts or removes nearly all of the main solid in the one layer within reach, so with a deeper reach it might go on. Near or below the simulated amounts of F*, DFT's layers rebuild the face or react, so their saturation is unsure, and a real face may go on reacting.", "rev-vdW-DF2": 0.0, "r²SCAN+rVV10": 0.0, "optB88-vdW": 0.0, "RPBE": 0.0}, {"member": "Mo₅Si₃(110)", "note": "Any metal from the precursor by itself grows at this compound face's rates, though it would soon cover the face, so such growth may be false. MoF4 leaves as fast as its vapour pressure in the model allows at 100 to 150 °C in rev-vdW-DF2; 200 to 275 °C in r²SCAN+rVV10; 150 to 225 °C in optB88-vdW. That rate is an upper bound, and the pressure can be several powers of ten off, so any etching, onset or end of growth there is unsure. Growth counts as self-limited at 300 to 650 °C in r²SCAN+rVV10; 350 to 650 °C in optB88-vdW, though it's unlimited at a lower temperature. Only thresholds tell the two apart, so it may still rise in step with the dose. Whether the film grows up to 400 °C in rev-vdW-DF2 is reversed if a metal atom can join or leave the film with one halogen, as at a kink. In rev-vdW-DF2 at 250 to 400 °C a dose converts or removes nearly all of the main solid in the one layer within reach, so with a deeper reach it might go on. Near or below the simulated amounts of F*, DFT's layers rebuild the face or react, so their saturation is unsure, and a real face may go on reacting.", "rev-vdW-DF2": 0.0, "r²SCAN+rVV10": 0.0, "optB88-vdW": 0.0, "RPBE": 0.0}], "agreement": {"margin": 25.0, "all methods but RPBE": {"on_each_member's_sign": {"agree": 0, "disagree": 0, "too_close_to_tell": 2}, "on_each_pair's_order": {"agree": 0, "disagree": 0, "too_close_to_tell": 1}}, "all methods": {"on_each_member's_sign": {"agree": 0, "disagree": 0, "too_close_to_tell": 2}, "on_each_pair's_order": {"agree": 0, "disagree": 0, "too_close_to_tell": 1}}, "r²SCAN+rVV10 against rev-vdW-DF2": {"on_each_member's_sign": {"agree": 0, "disagree": 0, "too_close_to_tell": 2}, "on_each_pair's_order": {"agree": 0, "disagree": 0, "too_close_to_tell": 1}, "mean_difference": 0.0, "mean_absolute_difference_as_percent_of_the_mean_size": null, "mean_absolute_difference_in_changes_between_members_as_percent_of_their_mean_size": null}, "optB88-vdW against rev-vdW-DF2": {"on_each_member's_sign": {"agree": 0, "disagree": 0, "too_close_to_tell": 2}, "on_each_pair's_order": {"agree": 0, "disagree": 0, "too_close_to_tell": 1}, "mean_difference": 0.0, "mean_absolute_difference_as_percent_of_the_mean_size": null, "mean_absolute_difference_in_changes_between_members_as_percent_of_their_mean_size": null}, "RPBE against rev-vdW-DF2": {"on_each_member's_sign": {"agree": 0, "disagree": 0, "too_close_to_tell": 2}, "on_each_pair's_order": {"agree": 0, "disagree": 0, "too_close_to_tell": 1}, "mean_difference": 0.0, "mean_absolute_difference_as_percent_of_the_mean_size": null, "mean_absolute_difference_in_changes_between_members_as_percent_of_their_mean_size": null}}}]}